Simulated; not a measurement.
{"material": "Pm-3m PrHg(110) on P-1 HfZrO₄(001) [baddeleyite (001)]", "family": "metals on semiconductors and insulators", "design": {"substrate": "HfZrO4", "film": "PrHg", "fit": 1}, "method": "One abrupt interface between two stoichiometric slabs in vacuum, at 0 K, with the film strained to the substrate. Indices are on the axes of each space group's standard setting. Each crystal was relaxed beforehand in r²SCAN+rVV10 in VASP. The learned potential PET-MAD ranked its faces and endings, and with D3 chose the arrangement, and but for magnetic metals and some other magnets set the film's thinning and inner displacements and each slab's far face, which DFT holds as they are. r²SCAN+rVV10 in our DFT code (PAW, 480 eV, dipole correction) relaxed up to 6 Å on each side of the interface, and the same atoms of each slab alone, for up to three pairs of endings. The values are those of the pair with the highest work of separation less the cost of its two cuts, which is the potential's less what the bare slabs gain in DFT. Band edges are those of the unstrained bulk crystals in HSE06, plus any spin–orbit shift from r²SCAN in VASP, lined up by the atoms' potentials in each slab's middle, and followed to the interface along any field there.", "check_against_measurements": {"summary": "The barriers were compared with published measurements on 249 pairs, whatever face was measured and with a pair's two barriers related by its measured gap, and were 0.45 eV off for electrons and 0.53 for holes (root mean square), with the largest misses on wide gaps. Their differences between two substrates under one metal beat predicting none, though for electrons only narrowly without the gaps of over 5 eV, but those between two metals on one substrate didn't: they were 0.44 eV off against 0.38, though 70% of those measured at 0.2 eV or more had the right sign. The works were compared with those of 62 pairs, mostly from liquid drops on ceramics or glass and then raised by 28% (the median by which the solid metals' calculated surface energies exceed their liquids' measured surface tensions), and were 0.76 J/m² too high on average, most of all on nitrides, SiC and diamond, and their differences were worse than predicting none (1.04 against 0.54 J/m²). The dipole is unchecked. Where two metals' barriers were calculated to differ by 0.65 eV or more, the measured difference was typically a third of that, so a ranking of metals is the calculation's, and may not hold in real contacts. The 25 electron barriers that were calculated at 0.6 eV or less, with 1.5 eV or more for holes, were 0.5 eV too low on average. About a fifth of the library was added after this comparison: most of its magnets, ordered alloys and semimetals, every crystal of over 24 atoms, and those with Pr, Nd or a noble gas. Eleven electron barriers with those metals, seven of them Cr's, were then 0.77 eV off, or 0.43 without Cr on BN, which was 2.2 eV too low. Three more were stopped unfinished.", "properties": {"electron barrier": {"bar": "missed, with an error in a change of substrate of 0.63 eV, against a bar of 0.40 and 1.31 for predicting no change", "least_change_taken_as_resolved": "0.65 eV"}, "hole barrier": {"bar": "missed, with an error in a change of substrate of 0.80 eV, against a bar of 0.40 and 1.71 for predicting no change", "least_change_taken_as_resolved": "0.8 eV"}}, "failed": {"a barrier's change between two metals on one substrate": "an error of 0.44 eV, against a bar of 0.40 and 0.38 for predicting no change", "work of separation": "an error in a change of 1.04 J/m², against a bar of 0.45 and 0.54 for predicting no change"}}, "known_limit": "Against measurements of liquid metals on crystals with a gap, this method's works of separation did worse than predicting no change. They are those of ideal, clean faces, and can be many times the measured ones, above all on diamond, SiC and nitrides.", "warnings": ["The 4f electrons of Pr are held in the core, as for a trivalent atom, by pslibrary's PAW files with an added f projector that was set by agreement with VASP.", "HfZrO₄ is a small ordered cell, which stands for a crystal whose mixed atoms are usually disordered. Its gap and band edges may differ from a random one's by a few tenths of an eV.", "Nothing tests how far the two crystals would react in time, or whether this interface could be grown. Other faces, endings or oxygen contents can give very different values."], "caution": "Some of these results are doubtful; see the notes after them.", "substrate": {"formula": "HfZrO4", "space_group": "P-1", "lattice_lengths_A": [5.118, 5.194, 5.295], "face": "(001)", "cells_in_the_ending": 1, "outer_planes_before_relaxing": "O, ZrO at 0.8 Å, HfO at 1.6 Å, O₂ at 2.5 Å (the cut goes through a plane of O₂, and leaves it partly filled, with O)", "on_the_relaxed_bare_face": "each element's outermost atom lies at a depth of 0.0 Å for O, 0.9 Å for Zr and 1.2 Å for Hf", "hse06_gap_eV": 5.37, "r2scan_rvv10_gap_without_spin_orbit_coupling_eV": 4.29, "spin_orbit_coupling_included": true, "bare_ionisation_energy_eV": 8.3, "bare_electron_affinity_eV": 2.93}, "film": {"formula": "PrHg", "space_group": "Pm-3m", "lattice_lengths_A": [3.825, 3.825, 3.825], "face": "(110)", "cells_in_the_ending": 1, "outer_planes_before_relaxing": "PrHg, PrHg at 2.7 Å", "on_the_relaxed_bare_face": "each element's outermost atom lies at a depth of 0.0 Å for Pr and 0.3 Å for Hg", "note": "The lattice lengths are the unstrained crystal's, and the bare levels the strained film's.", "bare_work_function_eV": 3.3}, "fit": "4 cells of PrHg(110) on 3 of HfZrO₄(001), with [1-10] along [010], in 79.7 Å² and 184 atoms; the film is strained by +0.4% and −4.0% in the plane and +1.6% along its normal", "values": {"electron_barrier_eV": 0.69, "hole_barrier_eV": 4.68, "work_of_separation_J_per_m2": 1.49, "shortest_distance_across_A": 2.33, "interface_dipole_eV": -0.31}, "standard_errors": {}, "definitions": {"electron_barrier_eV": "The substrate's conduction edge less the Fermi level.", "hole_barrier_eV": "The Fermi level less the substrate's valence edge.", "work_of_separation_J_per_m2": "The energy to part the interface into two relaxed slabs, with the film still strained.", "shortest_distance_across_A": "The shortest distance between an atom of the substrate and one of the film.", "interface_dipole_eV": "How far joining raises the film's levels against the substrate's, from where a common vacuum level puts them."}, "search": ["the learned potential PET-MAD, with D3's dispersion, relaxed 32 placings of 2 pairs of endings, and has a work of separation of 1.70 J/m² for this one", "HfZrO₄ ends, before relaxing and in one cell of its face, in O, ZrO at 0.8 Å, HfO at 1.6 Å, O₂ at 2.5 Å (the cut goes through a plane of O₂, and leaves it partly filled, with O)", "PrHg ends, before relaxing and in one cell of its face, in PrHg, PrHg at 2.7 Å", "HfZrO₄'s indices are on its ordered cell's axes, and its (001) is the (001) face of its parent baddeleyite", "the potential has no spin, and was given La in place of Pr"], "other_endings": ["in the same DFT with HfZrO₄ ending in O, HfO at 0.8 Å, ZrO at 1.5 Å, O₂ at 2.5 Å (the cut goes through a plane of O₂, and leaves it partly filled, with O), which ranks 0.10 J/m² behind: electron barrier 0.80 eV, hole barrier 4.56 eV, dipole −0.49 eV and work of separation 1.44 J/m², with a bare ionisation energy of 8.36 eV for HfZrO₄ and Pr–O nearest across (its joined cell's furthest atom, of O, moved 0.85 Å; less sure, for a slab that may have changed form)"], "bonding": "shortest distance across 2.33 Å (Pr–O, the film's atom first); contacts within 1.17 times their covalent radii and 0.7 Å of both atoms' shortest: Pr–O 8.8 per nm² at 2.33–2.79 Å, Hg–Zr 2.5 per nm² at 3.15–3.21 Å", "structure": {"cell_A": [[0.012, 5.194, 0.0], [-15.355, 0.0, 0.0], [0.0, 0.0, 48.0]], "symbols": "O O Zr Hf O O O O Hf Zr O O O O Zr Hf O O O O Hf Zr O O O O Zr Hf O O O O Hf Zr O O O O Zr Hf O O O O Hf Zr O O O O Zr Hf O O O O Hf Zr O O O O Zr Hf O O O O Hf Zr O O O O Zr Hf O O O O Hf Zr O O O O Zr Hf O O O O Hf Zr O O O O Zr Hf O O O O Hf Zr O O O O Zr Hf O O O O Hf Zr O O O O Zr Hf O O O O Hf Zr O O O O Zr Hf O O O O Hf Zr O O Pr Hg Pr Hg Pr Hg Pr Hg Pr Hg Pr Hg Pr Hg Pr Hg Pr Hg Pr Hg Pr Hg Pr Hg Pr Hg Pr Hg Pr Hg Pr Hg Pr Hg Pr Hg Pr Hg Pr Hg", "substrate_atoms": 144, "positions_from_the_learned_potential_A": [[-7.43, 3.72, 6.96], [-5.13, 1.07, 7.3], [-8.67, 5.01, 7.86], [-6.3, 2.48, 8.14], [-9.88, 3.68, 8.62], [-7.87, 1.36, 9.03], [-7.49, 4.0, 9.53], [-5.55, 1.72, 10.07], [-8.97, 2.86, 10.44], [-6.73, 0.26, 10.82], [-10.17, 4.31, 11.19], [-8.32, 1.36, 11.78], [-7.84, 3.86, 12.09], [-6.02, 0.89, 12.78], [-9.4, 5.0, 13.05], [-7.19, 2.41, 13.48], [-5.46, 3.48, 13.76], [-8.75, 1.3, 14.46], [-8.26, 3.94, 14.68], [-6.43, 1.76, 15.38], [-9.82, 2.83, 15.66], [-7.61, 0.24, 16.09], [-5.87, 4.34, 16.36], [-9.19, 1.37, 17.07], [-8.68, 3.86, 17.29], [-6.88, 0.88, 18.0], [-5.14, 4.99, 18.28], [-8.05, 2.4, 18.71], [-6.32, 3.47, 18.98], [-9.62, 1.28, 19.69], [-9.12, 3.93, 19.9], [-7.29, 1.75, 20.61], [-5.57, 2.82, 20.88], [-8.47, 0.23, 21.31], [-6.73, 4.33, 21.59], [-10.05, 1.34, 22.33], [-9.55, 3.83, 22.57], [-7.73, 0.88, 23.24], [-6.01, 4.98, 23.5], [-8.93, 2.36, 23.91], [-7.21, 3.45, 24.23], [-5.34, 1.26, 24.9], [-9.98, 3.93, 25.22], [-8.03, 1.51, 25.91], [-6.46, 2.77, 26.05], [-9.33, 0.21, 26.64], [-7.77, 4.03, 27.0], [-5.3, 1.81, 27.42], [-2.31, 3.72, 6.96], [-0.01, 1.07, 7.3], [-3.55, 5.01, 7.86], [-1.18, 2.48, 8.14], [-4.76, 3.68, 8.62], [-2.76, 1.36, 9.03], [-2.37, 4.0, 9.53], [-0.43, 1.72, 10.07], [-3.85, 2.86, 10.44], [-1.61, 0.26, 10.82], [-5.05, 4.31, 11.19], [-3.2, 1.36, 11.78], [-2.72, 3.86, 12.09], [-0.9, 0.89, 12.78], [-4.28, 5.0, 13.05], [-2.07, 2.41, 13.48], [-0.34, 3.48, 13.76], [-3.63, 1.3, 14.46], [-3.14, 3.94, 14.68], [-1.31, 1.76, 15.38], [-4.7, 2.83, 15.66], [-2.49, 0.24, 16.09], [-0.75, 4.34, 16.36], [-4.07, 1.37, 17.07], [-3.56, 3.86, 17.29], [-1.76, 0.88, 18.0], [-0.02, 4.99, 18.28], [-2.93, 2.4, 18.71], [-1.21, 3.47, 18.98], [-4.5, 1.28, 19.69], [-4.0, 3.93, 19.9], [-2.18, 1.75, 20.61], [-0.45, 2.82, 20.88], [-3.36, 0.23, 21.31], [-1.62, 4.33, 21.59], [-4.94, 1.33, 22.32], [-4.43, 3.84, 22.58], [-2.59, 0.92, 23.2], [-0.9, 5.0, 23.54], [-3.82, 2.35, 23.91], [-2.13, 3.51, 24.29], [-0.23, 1.28, 24.88], [-4.88, 3.93, 25.26], [-2.9, 1.45, 25.77], [-1.39, 2.75, 26.09], [-4.15, 0.18, 26.6], [-2.69, 3.91, 27.16], [-0.26, 1.71, 27.42], [-12.54, 3.72, 6.96], [-10.25, 1.07, 7.3], [-13.79, 5.01, 7.86], [-11.42, 2.48, 8.14], [-15.0, 3.68, 8.62], [-12.99, 1.36, 9.03], [-12.6, 4.0, 9.53], [-10.67, 1.72, 10.07], [-14.09, 2.86, 10.44], [-11.85, 0.26, 10.82], [-15.29, 4.31, 11.19], [-13.44, 1.36, 11.78], [-12.96, 3.86, 12.09], [-11.14, 0.89, 12.78], [-14.52, 5.0, 13.05], [-12.31, 2.41, 13.48], [-10.58, 3.48, 13.76], [-13.87, 1.3, 14.46], [-13.38, 3.94, 14.68], [-11.55, 1.76, 15.38], [-14.94, 2.83, 15.66], [-12.73, 0.24, 16.09], [-10.99, 4.34, 16.36], [-14.31, 1.37, 17.07], [-13.8, 3.86, 17.29], [-12.0, 0.88, 18.0], [-10.26, 4.99, 18.28], [-13.17, 2.4, 18.71], [-11.44, 3.47, 18.98], [-14.73, 1.28, 19.69], [-14.24, 3.93, 19.9], [-12.41, 1.75, 20.61], [-10.68, 2.82, 20.88], [-13.59, 0.23, 21.31], [-11.85, 4.33, 21.59], [-15.16, 1.34, 22.32], [-14.69, 3.85, 22.62], [-12.83, 0.91, 23.23], [-11.13, 4.98, 23.49], [-14.08, 2.34, 23.93], [-12.37, 3.5, 24.22], [-10.43, 1.24, 24.92], [-15.12, 3.94, 25.43], [-13.16, 1.54, 25.85], [-11.55, 2.76, 25.97], [-14.29, 0.19, 26.73], [-12.56, 4.13, 27.05], [-10.41, 2.02, 27.5], [-0.4, 2.8, 41.04], [-2.32, 0.21, 40.62], [-0.4, 0.21, 37.92], [-2.3, 2.8, 38.38], [-0.4, 2.81, 35.22], [-2.33, 0.21, 35.22], [-0.4, 0.17, 32.55], [-2.38, 2.78, 32.18], [-0.37, 2.72, 29.49], [-2.41, 0.26, 30.02], [-4.24, 2.8, 41.04], [-6.16, 0.21, 40.62], [-4.24, 0.21, 37.92], [-6.14, 2.8, 38.38], [-4.24, 2.81, 35.22], [-6.17, 0.21, 35.22], [-4.32, 0.18, 32.54], [-6.18, 2.75, 31.91], [-4.14, 2.82, 29.19], [-6.09, 0.07, 29.87], [-8.07, 2.8, 41.04], [-10.0, 0.21, 40.62], [-8.08, 0.21, 37.92], [-9.98, 2.8, 38.38], [-8.08, 2.81, 35.22], [-10.0, 0.21, 35.22], [-8.06, 0.17, 32.43], [-9.95, 2.76, 31.91], [-8.22, 2.82, 29.04], [-9.92, 0.13, 29.83], [-11.91, 2.8, 41.04], [-13.84, 0.21, 40.62], [-11.91, 0.21, 37.92], [-13.82, 2.8, 38.38], [-11.92, 2.81, 35.22], [-13.84, 0.21, 35.22], [-11.84, 0.2, 32.48], [-13.75, 2.78, 32.12], [-11.97, 3.0, 29.21], [-13.86, 0.23, 29.94]], "relaxed_positions_A": [[-7.43, 3.72, 6.96], [-5.13, 1.07, 7.3], [-8.67, 5.01, 7.86], [-6.3, 2.48, 8.14], [-9.88, 3.68, 8.62], [-7.87, 1.36, 9.03], [-7.49, 4.0, 9.53], [-5.55, 1.72, 10.07], [-8.97, 2.86, 10.44], [-6.73, 0.26, 10.82], [-10.17, 4.31, 11.19], [-8.32, 1.36, 11.78], [-7.84, 3.86, 12.09], [-6.02, 0.89, 12.78], [-9.4, 5.0, 13.05], [-7.19, 2.41, 13.48], [-5.46, 3.48, 13.76], [-8.75, 1.3, 14.46], [-8.26, 3.94, 14.68], [-6.43, 1.76, 15.38], [-9.82, 2.83, 15.66], [-7.61, 0.24, 16.09], [-5.87, 4.34, 16.36], [-9.19, 1.37, 17.07], [-8.68, 3.86, 17.29], [-6.88, 0.88, 18.0], [-5.14, 4.99, 18.28], [-8.05, 2.4, 18.71], [-6.32, 3.47, 18.98], [-9.62, 1.28, 19.69], [-9.12, 3.93, 19.9], [-7.29, 1.75, 20.61], [-5.57, 2.82, 20.88], [-8.47, 0.23, 21.31], [-6.73, 4.33, 21.59], [-10.04, 1.35, 22.29], [-9.54, 3.84, 22.55], [-7.72, 0.9, 23.2], [-6.0, 4.99, 23.53], [-8.89, 2.37, 23.94], [-7.21, 3.5, 24.25], [-5.34, 1.28, 24.86], [-10.0, 3.95, 25.19], [-8.0, 1.52, 25.83], [-6.43, 2.82, 26.12], [-9.3, 0.25, 26.61], [-7.87, 4.01, 26.98], [-5.29, 1.73, 27.38], [-2.31, 3.72, 6.96], [-0.01, 1.07, 7.3], [-3.55, 5.01, 7.86], [-1.18, 2.48, 8.14], [-4.76, 3.68, 8.62], [-2.76, 1.36, 9.03], [-2.37, 4.0, 9.53], [-0.43, 1.72, 10.07], [-3.85, 2.86, 10.44], [-1.61, 0.26, 10.82], [-5.05, 4.31, 11.19], [-3.2, 1.36, 11.78], [-2.72, 3.86, 12.09], [-0.9, 0.89, 12.78], [-4.28, 5.0, 13.05], [-2.07, 2.41, 13.48], [-0.34, 3.48, 13.76], [-3.63, 1.3, 14.46], [-3.14, 3.94, 14.68], [-1.31, 1.76, 15.38], [-4.7, 2.83, 15.66], [-2.49, 0.24, 16.09], [-0.75, 4.34, 16.36], [-4.07, 1.37, 17.07], [-3.56, 3.86, 17.29], [-1.76, 0.88, 18.0], [-0.02, 4.99, 18.28], [-2.93, 2.4, 18.71], [-1.21, 3.47, 18.98], [-4.5, 1.28, 19.69], [-4.0, 3.93, 19.9], [-2.18, 1.75, 20.61], [-0.45, 2.82, 20.88], [-3.36, 0.23, 21.31], [-1.62, 4.33, 21.59], [-4.93, 1.35, 22.29], [-4.43, 3.84, 22.56], [-2.59, 0.93, 23.16], [-0.91, 4.99, 23.55], [-3.81, 2.34, 23.93], [-2.13, 3.52, 24.28], [-0.21, 1.26, 24.85], [-4.87, 3.93, 25.25], [-2.87, 1.41, 25.72], [-1.4, 2.72, 26.11], [-4.13, 0.16, 26.65], [-2.67, 3.87, 27.18], [-0.21, 1.71, 27.39], [-12.54, 3.72, 6.96], [-10.25, 1.07, 7.3], [-13.79, 5.01, 7.86], [-11.42, 2.48, 8.14], [-15.0, 3.68, 8.62], [-12.99, 1.36, 9.03], [-12.6, 4.0, 9.53], [-10.67, 1.72, 10.07], [-14.09, 2.86, 10.44], [-11.85, 0.26, 10.82], [-15.29, 4.31, 11.19], [-13.44, 1.36, 11.78], [-12.96, 3.86, 12.09], [-11.14, 0.89, 12.78], [-14.52, 5.0, 13.05], [-12.31, 2.41, 13.48], [-10.58, 3.48, 13.76], [-13.87, 1.3, 14.46], [-13.38, 3.94, 14.68], [-11.55, 1.76, 15.38], [-14.94, 2.83, 15.66], [-12.73, 0.24, 16.09], [-10.99, 4.34, 16.36], [-14.31, 1.37, 17.07], [-13.8, 3.86, 17.29], [-12.0, 0.88, 18.0], [-10.26, 4.99, 18.28], [-13.17, 2.4, 18.71], [-11.44, 3.47, 18.98], [-14.73, 1.28, 19.69], [-14.24, 3.93, 19.9], [-12.41, 1.75, 20.61], [-10.68, 2.82, 20.88], [-13.59, 0.23, 21.31], [-11.85, 4.33, 21.59], [-15.16, 1.35, 22.28], [-14.69, 3.85, 22.59], [-12.83, 0.92, 23.19], [-11.12, 4.99, 23.5], [-14.06, 2.35, 23.93], [-12.37, 3.52, 24.2], [-10.42, 1.26, 24.88], [-15.12, 3.92, 25.37], [-13.13, 1.53, 25.8], [-11.54, 2.77, 25.98], [-14.28, 0.19, 26.69], [-12.58, 4.1, 27.05], [-10.39, 2.03, 27.47], [-0.4, 2.78, 40.82], [-2.32, 0.18, 40.41], [-0.4, 0.18, 37.7], [-2.31, 2.78, 38.16], [-0.4, 2.79, 35.0], [-2.33, 0.19, 35.0], [-0.44, 0.2, 32.37], [-2.42, 2.8, 32.08], [-0.36, 2.71, 29.49], [-2.42, 0.28, 29.82], [-4.24, 2.78, 40.82], [-6.16, 0.18, 40.41], [-4.24, 0.18, 37.7], [-6.14, 2.78, 38.16], [-4.24, 2.79, 35.0], [-6.17, 0.19, 35.0], [-4.3, 0.2, 32.33], [-6.14, 2.77, 31.77], [-4.16, 2.84, 29.15], [-6.13, 0.07, 29.66], [-8.08, 2.78, 40.82], [-10.0, 0.18, 40.41], [-8.08, 0.18, 37.7], [-9.98, 2.78, 38.16], [-8.08, 2.79, 35.0], [-10.01, 0.19, 35.0], [-8.0, 0.19, 32.28], [-9.95, 2.8, 31.92], [-8.28, 2.89, 29.08], [-9.94, 0.18, 29.76], [-11.91, 2.78, 40.82], [-13.84, 0.18, 40.41], [-11.92, 0.18, 37.7], [-13.82, 2.78, 38.16], [-11.92, 2.79, 35.0], [-13.84, 0.19, 35.0], [-11.86, 0.22, 32.32], [-13.76, 2.82, 32.08], [-11.96, 2.94, 29.23], [-13.86, 0.2, 29.81]], "largest_force_eV_per_A": 0.058}, "notes_on_the_results": {"warnings": ["HfZrO₄'s bare levels, and so the dipole, are those of its partly filled plane, and may be far from a real surface's. So may the line-up, where the crystals hardly bond.", "In the joined cell, through much of the slab of PrHg, some distances between neighbours have changed by about 0.4 Å beyond any strain, so it may no longer have the structure that is named."]}, "run_times": ["structure search with the learned potential PET-MAD and D3 (184 atoms): 324 s on 16 vCPUs (AMD EPYC).", "r²SCAN+rVV10 potentials and edges of a bulk crystal in our DFT code (12 atoms): 6 s on 16 vCPUs (AMD EPYC).", "HSE06 band edges of a bulk crystal in our DFT code (12 atoms): 9 s on 16 vCPUs (AMD EPYC).", "r²SCAN+rVV10 relaxation of a slab in our DFT code, 5 runs (40 to 184 atoms): 41 to 1,154 s each on 16 vCPUs (AMD EPYC, Intel Xeon).", "r²SCAN+rVV10 single point of a slab in our DFT code, 5 runs (40 to 184 atoms): 21 to 797 s each on 16 vCPUs (AMD EPYC)."]}